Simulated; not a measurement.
{"formula": "AcSbF8", "space_group": "P2_1/m", "property": "orbital make-up of the electronic states", "method": {"name": "r²SCAN, with Löwdin's projections of the states", "program": "our DFT code", "known_error": "In our tests on 61 crystals, our DFT code and VASP agreed within 0.05 eV on a centre and 1 point on a share nine times in ten, but another choice of orbitals often changes a share by 10 to 60% of itself, and typically moves a centre by 0.1 eV, or by 0.3 for an early metal's d and 0.7 for a metal's p."}, "notes": ["Our DFT code projects the states on free atoms' orbitals, made orthogonal by Löwdin's method, and our own script averages over energy, so counts and shares are approximate.", "A shell's centre is the mean energy of the middle 80% of its filled states, over all its element's atoms, and its marks are the means around their 10% and 90% points. Its count includes its share of the bonds, so a formally empty shell has one too.", "What a shell has below the lowest energy that is counted, as in the 2s bands of N, O and F, is left out, so its count can be short.", "Energies are from the valence-band top, and states are counted down to −12 eV, or −17 for Sb 5s. A shell may have gaps between its marks, so its centre is a mean and needn't be a level. Weight in a distant band can pull a mark far out, and the centre too.", "The shares of the highest filled and the lowest empty state are means over any states that are degenerate with them. Those within 0.3 eV can differ, since a flatter band nearby can outweigh that state.", "The rest of the states lies in shells that aren't named, such as most elements' outer s, or in no orbital, as between the atoms. Most metals' empty p shells aren't projected on, so their neighbours' counts and shares take in part of that weight.", "The d shell of Ac is wide enough to take in part of the neighbours' states, so its weight in the filled states can be too high.", "The f shell of Ac is empty in the free atom, so its count is mixed in from other states, and its weight in the filled states depends much on the projection.", "These states are calculated without spin–orbit coupling, which would split Sb 5p.", "The remaining notes are on the crystal's structure and ground state.", "The gap of a halide in r²SCAN is typically 25 to 35% too narrow, by our tests."], "structure": {"cell": {"a": 6.494, "b": 7.019, "c": 7.487, "beta": 105.45}, "sites": [["Ac", "2e", 0.0856, 0.25, 0.4087], ["Sb", "2e", 0.6937, 0.25, 0.8067], ["F", "2e", 0.4599, 0.25, 0.905], ["F", "2e", 0.5139, 0.25, 0.5611], ["F", "2e", 0.8813, 0.25, 0.0515], ["F", "2e", 0.9436, 0.25, 0.7192], ["F", "4f", 0.1984, 0.5232, 0.6053], ["F", "4f", 0.286, 0.0205, 0.2016]], "relaxed_in": "r²SCAN", "starting_structure": "a guess, made by putting other elements into another crystal's structure, and relaxing or resizing it with learned potentials"}, "values": {"filled_shells": {"Ac 6d": {"electrons_per_atom": 0.8, "centre_eV": -2.0, "lower_mark_eV": -4.4, "upper_mark_eV": -0.4}, "Ac 5f": {"electrons_per_atom": 0.4, "centre_eV": -1.44, "lower_mark_eV": -4.0, "upper_mark_eV": -0.2}, "Sb 5s": {"electrons_per_atom": 0.6, "centre_eV": -7.89, "lower_mark_eV": -8.1, "upper_mark_eV": -7.8}, "Sb 5p": {"electrons_per_atom": 0.8, "centre_eV": -4.85, "lower_mark_eV": -5.1, "upper_mark_eV": -3.7}, "F 2p": {"electrons_per_atom": 5.6, "centre_eV": -2.22, "lower_mark_eV": -4.7, "upper_mark_eV": -0.3}}, "shares_within_0.3_eV_of_the_valence_band_top_percent": {"F 2p": 95, "Ac 5f": 1, "Ac 6d": 1, "the rest": 3}, "shares_within_0.3_eV_of_the_conduction_band_bottom_percent": {"Sb 5s": 45, "F 2p": 31, "Ac 6d": 3, "the rest": 21}, "shares_of_the_highest_filled_state_percent": {"F 2p": 91, "Ac 5f": 2, "Ac 6d": 1, "the rest": 6}, "shares_of_the_lowest_empty_state_percent": {"Sb 5s": 42, "F 2p": 28, "Ac 6d": 3, "the rest": 26}}, "ground_state": {"method": "r²SCAN", "program": "our DFT code", "energy_above_hull_meV_per_atom": 0, "magnetic_order": "none"}, "run_times": {"this_property": ["Our DFT code, r²SCAN single point with density of states (20 atoms, 4×4×4 k-mesh, 576-point k-mesh for the density of states): 73 s on 16 vCPUs (Intel Xeon)."]}}